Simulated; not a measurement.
{"title": "Diffusion of Mg through Mo₂C, as an interstitial", "series": ["Guests in Mo₂C, between the sites", "Mg in conducting carbides, between the sites"], "method": "Plane-wave PAW DFT in our DFT code, in a neutral periodic cell of the ideal crystal, of fixed size, at 0 K, with no zero-point energy or spin–orbit coupling. The learned potential PET-OMat-S 1.0 proposed starting structures, and gives none of the values. r²SCAN relaxed them with quicker settings: a 2×2×2 k-mesh, a smearing of 0.2 eV, coarser grids, larger cores for a host's late metals, and plane waves that fade out around 390 eV. r²SCAN's energies are single points at those structures, on a 6×6×5 mesh (interpolated from a coarser one) with that cutoff at 450 eV and a search for lower electronic and magnetic states, and are extrapolated from a smearing of 0.1 eV to none. PBEsol, RPBE and optB86b-vdW gave single points on the coarse mesh, with spin only where r²SCAN has moments and with those structures stretched to each one's own lattice, and take r²SCAN's correction for the mesh.", "search": "The potential found 17 forms and tried 63 paths between them. r²SCAN then made 32 relaxations, screened the saddles that could matter by single points, and made 17 climbing-image elastic bands, from bent starts. No saddle's vibrations were calculated. The search lets the guest push out a host atom that stays near, but adds no other defect to the ideal crystal. This is diffusion through the perfect lattice, while in a real film grain boundaries are often much faster.", "definitions": "The migration barrier is the highest saddle of the lowest path found on which the guest can travel without end, over the defect's lowest form. The highest saddle over the guest's own element is the solution energy plus the barrier. The guest comes from hexagonal close-packed Mg. The host's formation energy takes its carbon from diamond. A relaxation volume is by how much the defect would swell the crystal at a fixed shape (which the bulk modulus also assumes), and directions are on the conventional cell's three axes.", "known_errors": "Interstitials' barriers in compounds haven't been checked against measurements. In tests, a final mesh 1.6 times as dense moved 9 barriers by 0.01 eV on average (0.4% of their size, and 0.03 eV at most), and 21 vacancies' formation energies by 0.03 eV on average (1.4% of their size, and 0.13 eV at most). Cells of twice the size moved 14 barriers by 0.09 eV on average (3.0% of their size, and 0.39 eV at most), and 12 vacancies' formation energies by 0.07 eV on average (2.3% of their size, and 0.29 eV at most). VASP in our DFT code's place moved 7 barriers by 0.01 eV on average (0.3% of their size, and 0.02 eV at most), and 4 vacancies' formation energies by 0.01 eV on average (0.3% of their size, and 0.02 eV at most). The search can miss a lower path or form. Of 53 routes that a test searched again, twice as hard and with other potentials, 4 ended with a saddle or a resting form over 0.1 eV lower, and 2 with one that much higher, by up to 23% of the barrier. ", "host": {"name": "Mo₂C", "structure": "anti-α-PbO₂ type", "space_group": "Pbcn (60)", "r²SCAN lattice constants, Å": [4.725, 6.052, 5.209], "r²SCAN bulk modulus, GPa": 308, "supercell": "144 sites, at least 12.05 Å from their images", "formation energy, eV per atom": {"r²SCAN": -0.17, "PBEsol": -0.2, "RPBE": -0.18, "optB86b-vdW": -0.19}, "r²SCAN mean Bader charges, e": {"Mo": 0.8, "C": -1.61}, "r²SCAN chemical potentials, in eV from the pure elements'": {"Mo-rich": {"Mo": 0.0, "C": -0.51}, "C-rich": {"Mo": -0.25, "C": 0.0}}}, "values": {"migration barrier, eV": {"r²SCAN": 0.83, "PBEsol": 0.88, "RPBE": 0.77, "optB86b-vdW": 0.84}, "solution energy, eV": {"r²SCAN": 5.66, "PBEsol": 5.7, "RPBE": 5.69, "optB86b-vdW": 5.47}, "highest saddle over the guest's own element, eV": {"r²SCAN": 6.48, "PBEsol": 6.58, "RPBE": 6.46, "optB86b-vdW": 6.32}, "directions": "That barrier is for travel along [0 0 1] or any equivalent.", "migration barrier in all three dimensions, eV": {"r²SCAN": 1.75, "PBEsol": 1.98, "RPBE": 1.72, "optB86b-vdW": 1.87}, "agreement": "r²SCAN, PBEsol, RPBE and optB86b-vdW put the migration barrier from 0.77 to 0.88 eV, a spread of 13% of r²SCAN's value."}, "rates": {"about": "Each is log₁₀ of a rate in s⁻¹, as ν exp(−E/kT) with that functional's energy. ν is 3.7 THz, the frequency in a sine-shaped well of the limiting hop's r²SCAN height, length and mass. That leaves out the entropy and the number of equivalent hops, which can add two or more decades, and an error of 0.1 eV is 0.75 decades at 400 °C.", "one interstitial's passages over the highest saddle": {"100 °C": {"r²SCAN": 1.4, "PBEsol": 0.7, "RPBE": 2.2, "optB86b-vdW": 1.2}, "400 °C": {"r²SCAN": 6.4, "PBEsol": 6.0, "RPBE": 6.8, "optB86b-vdW": 6.3}, "800 °C": {"r²SCAN": 8.7, "PBEsol": 8.5, "RPBE": 9.0, "optB86b-vdW": 8.6}}}, "the lowest form, in r²SCAN": {"form": "The guest lies off the sites, 1.8 Å from the nearest.", "guest's nearest atoms' distances, Å": {"C": [2.32, 2.32, 2.36, 2.8, 2.8], "Mo": [2.36, 2.36, 2.44, 2.44, 2.6, 2.6]}, "guest's Bader charge, e": 1.53, "guest's Bader volume, Å³": 4.4, "guest's moment, μB": 0.0, "relaxation volume, Å³": 13.1, "atoms around the guest (x y z from it, Å)": "C 2.27 0.48 0.02; C -2.27 0.48 -0.02; Mo 1.57 -1.32 -1.18; Mo -1.57 -1.32 1.18; C 0.00 -2.36 0.00; Mo -1.32 0.56 -1.97; Mo 1.32 0.56 1.97; Mo 1.24 2.11 -0.87; Mo -1.24 2.11 0.88; C 0.01 -0.99 -2.62; C -0.01 -0.99 2.62; Mo -1.18 -2.45 -1.69; Mo 1.18 -2.45 1.70"}, "the highest saddle, in r²SCAN": {"on a hop in which": "the guest moves 1.92 Å and an atom of Mo moves 1.41 Å", "guest's nearest atoms' distances, Å": {"C": [2.21, 2.4, 2.86], "Mo": [2.34, 2.38, 2.55, 2.59, 2.79]}, "guest's Bader charge, e": 1.54, "guest's Bader volume, Å³": 4.7, "guest's moment, μB": 0.0, "relaxation volume, Å³": 15.7, "atoms around the guest (x y z from it, Å)": "C 1.97 0.26 0.97; Mo 1.71 1.00 -1.25; Mo -1.82 -1.51 0.18; C -0.30 1.76 -1.60; Mo 0.84 -1.32 2.02; Mo -1.70 1.95 0.04; Mo 0.91 1.84 1.90; C 2.04 -1.16 -1.63; Mo -1.47 0.23 -2.48; C -2.71 0.25 0.98; C -0.32 -2.80 0.99; Mo 0.86 -2.78 -0.72; Mo -1.50 0.23 2.67; Mo 3.17 -1.22 0.10; C -2.75 -1.24 -1.65; C -0.35 3.28 1.01"}, "path": {"about": "Energies here are r²SCAN's with the quicker settings, over form A, which is the lowest with the final ones. These hops can be repeated without end, and each round advances the guest by 2.6 Å along [0 0 1] on average.", "forms": {"A": {"energy, eV": 0.0, "form": "The guest lies off the sites, 1.8 Å from the nearest."}, "B": {"energy, eV": 0.53, "form": "The guest lies off the sites, 0.81 Å from the nearest. Empty or shared site: Mo (0.8 Å from the guest). An atom of Mo (2.4 Å from the guest) lies off the sites, 2.28 Å from an atom of C."}}, "hops": [{"from": "A", "to": "B", "in which": "the guest moves 1.92 Å and an atom of Mo moves 1.41 Å", "top, eV": 0.81}, {"from": "B", "to": "A", "in which": "the guest moves 1.97 Å and an atom of Mo moves 1.46 Å", "top, eV": 0.68}]}, "run_times": ["r²SCAN relaxation of the perfect supercell, in our DFT code (144 atoms): 133 s on 16 vCPUs (AMD EPYC).", "r²SCAN single points at the full cutoff, on the fine mesh with a search for lower electronic states, and on the coarse mesh, in our DFT code (144 atoms): 696 s on 32 vCPUs (AMD EPYC).", "single points in PBEsol, RPBE, optB86b-vdW, in our DFT code (144 atoms): 395 s on 8 vCPUs (AMD EPYC).", "relaxations of a reference crystal or molecule in each functional, in our DFT code, 8 runs (1 to 12 atoms): 5 to 66 s each on 8 vCPUs (AMD EPYC, Intel Xeon).", "a search for forms and paths with the learned potential PET-OMat-S 1.0, which only proposes structures (145 atoms): 1,217 s on 8 vCPUs (Intel Xeon).", "a stretch of the search for the lowest path, which is many r²SCAN relaxations and elastic bands, in our DFT code (145 atoms): 919 s on one H100.", "r²SCAN single points at the full cutoff, on the fine mesh with a search for lower electronic states, and on the coarse mesh, in our DFT code, 5 runs (145 atoms): 42 to 52 s each on one H100.", "single points in PBEsol, RPBE, optB86b-vdW, in our DFT code (145 atoms): 36 s on one H100."]}